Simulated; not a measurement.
{"formula": "Sr6AlRu2O12", "space_group": "C2/m", "property": "Bader charges", "method": {"name": "r²SCAN, with Bader's analysis of the density", "program": "our DFT code", "known_error": "In our tests on over 100 crystals, our DFT code's and VASP's mean charges of an element differed by 0.01 e in the median, and by about 0.3 e at most, in perchlorates, where our DFT code's match a calculation with all the electrons."}, "notes": ["Sites are numbered by element in the order of the structure's list, and are given only where an element's atoms differ by 0.05 e or more.", "A Bader charge is not an oxidation state: in a salt it's usually smaller, and in an alloy it also counts how the atoms share the space.", "Our own script averages the atoms' charges, and gives any maximum of the density on a bond between two like atoms of a non-metal or metalloid to those atoms.", "Electrons between the atoms, as in an electride, count as an atom's unless the density has a maximum there.", "The remaining notes are on the crystal's structure and ground state.", "Without a U, r²SCAN can turn an insulating oxide or halide with moments into a metal.", "r²SCAN can give a metal moments that are too large, or that the real one lacks, and can choose the wrong order."], "caution": "The crystal's structure or ground state is in some doubt; see the notes after the results.", "structure": {"cell": {"a": 16.469, "b": 5.469, "c": 6.824, "beta": 113.68}, "sites": [["Sr", "4i", 0.1144, 0, 0.7065], ["Sr", "4i", 0.2106, 0, 0.2863], ["Sr", "4i", 0.4521, 0, 0.7139], ["Al", "2a", 0, 0, 0], ["Ru", "4i", 0.3353, 0, 0.0003], ["O", "4e", 0.25, 0.25, 0], ["O", "4i", 0.0519, 0, 0.3106], ["O", "4i", 0.2807, 0, 0.681], ["O", "4i", 0.3868, 0, 0.3183], ["O", "8j", 0.0816, 0.2475, -0.0004]], "relaxed_in": "r²SCAN", "starting_structure": "a guess, made by putting other elements into another crystal's structure, and relaxing or resizing it with learned potentials"}, "values": {"mean_charges_e": {"Sr": 1.59, "Al": 2.59, "Ru": 1.95, "O": -1.34}, "charges_of_unlike_sites_e": {"O1": -1.18, "O2": -1.56, "O3": -1.3, "O4": -1.29, "O5": -1.35}, "mean_basin_volumes_Å3": {"Sr": 16.2, "Al": 3.2, "Ru": 9.8, "O": 13.5}}, "ground_state": {"method": "r²SCAN", "program": "our DFT code", "energy_above_hull_meV_per_atom": 1, "magnetic_order": "antiferromagnetic", "kind_of_order_is_decided_in_this_method": false}, "notes_on_the_results": {"notes": ["The remaining notes are on the crystal's structure and ground state.", "The magnetic order is undecided, since the lowest states are too close to rank with confidence.", "The ground state leaves out spin–orbit coupling, which is strong on Ru, and can change or remove the moments, and with them the order and any gap."]}, "run_times": {"this_property": ["Our DFT code, r²SCAN single point with Bader charges (42 atoms, 168 k-points, spin-polarised): 1.7 min on 16 vCPUs (AMD EPYC)."]}}